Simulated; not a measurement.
{"reaction": "Pt(MeCp)(CH3)3 + Si2H6 → PtH(MeCp)(CH3)2 + CH3SiH2SiH3", "what": "Exchange of ligands in the gas: CH3 on Pt changes places with H on the Si of Si2H6.", "abbreviations": {"MeCp": "methylcyclopentadienyl, C6H7"}, "about": "One reaction of two uncharged molecules in the gas. The first is a precursor for atomic layer or chemical vapour deposition, a fragment of one or the product of its earlier exchanges, and the other a co-reactant, etchant, by-product or radical that it may meet. Such reactions run where doses overlap, and are only analogues of those on a surface. The reaction was listed by rule, so the same pair may react faster in another way, and its molecules may never have been made. Each is taken as a monomer, though some, such as BH3 and many of Al's, dimerise. Formulas show which atoms are joined, and no multiple bonds.", "method": {"program": "PySCF 2.15.1, in Gaussian basis sets with density fitting. Elements beyond Kr have scalar-relativistic core potentials, and lighter ones no relativity.", "search": "The learned potential OrbMol-v2 searched each molecule's shapes, conformers and spins. It sought the path from random guesses with the bonds half made, and by drawing the free molecules together, and followed each saddle down on both sides. Isomers of one complex are taken to interconvert freely.", "structures": "The lowest few forms of each molecule and the lowest path's saddles were relaxed in ωB97X-D3(BJ), in def2-TZVP with def2-SVP on C and H. So were that path's intermediates, and the reactants' complex and the deepest one where the potential binds them by over 34 kJ/mol, in one whole spin. That functional also gave the harmonic vibrations (by finite differences), the dipoles, the Mayer bond orders and the Hirshfeld charges, whose free atoms are spherical, spin-restricted Hartree–Fock ones.", "energies": "Single points on those structures in def2-TZVPD, with no counterpoise correction. ωB97M-V is the main method, and each molecule has the spin that is lowest in it. Open shells are unrestricted, and so is a singlet saddle, pair's complex or molecule with a partly filled d shell, where ωB97X-D3(BJ) finds that lower. Those states were tested for stability only in that functional, from which the others start. The d⁰ molecules of Cr, Ru and Os were tested too, unless a doubt says otherwise, but are taken as open shells only where all four functionals prefer that by 8 kJ/mol or more, since exact exchange favours it. Other singlet molecules are restricted and untested. r²SCAN has no exact exchange, and usually puts barriers too low. Spin–orbit coupling is left out, but for the levels of free O, OH and halogen atoms, which are from separate first-order PBE0 runs in our DFT code.", "thermal_terms": "Ideal gases at 1 bar, of rigid rotors with unscaled harmonic vibrations, each in one conformer. The entropy of modes under about 100 cm⁻¹ is damped by Grimme's formula. All the methods share these terms.", "rates": "Transition-state theory from the free reactants over each saddle, with Eckart's tunnelling. That is in series with their meeting, as hard spheres 5 Å across, and with the products' parting, by detailed balance with such a meeting (or for a single product, with its falling apart at kT/h). They're forward rates, in the limit of high pressure, with any complex in a steady state. An error of 10 kJ/mol changes one eightfold at 300 °C. The shared entropies' error can be tenfold too, and isn't in the spread."}, "known_errors": ["Against measurements on small molecules, ωB97M-V missed three of our five marks. Its reaction enthalpies are off by 7 kJ/mol on average (8%) in 27 cases with no transition metal, which passed, and by 20 (24%) in 14 with one, which missed. Its 16 rates of abstraction are off threefold on average, which passed. Its 12 other rates are off twentyfold, and their changes between like cases by 106%, which missed. The worst are its only two of transition metals: Ti(NMe2)4 with NH3 is ten million times too slow, for no known reason, and Fe(CO)4 with H2, which changes spin, 20,000 times too fast. Its 20 activation energies are off by 7 kJ/mol (42%), which missed. In that order CCSD(T), which lacks that Ti case, is off by 6%, 16%, elevenfold, eightfold and 21%. Four more cases have no calculated rate. Nearly all the rates are of silanes and germanes, and none is of Mo, W, Ru, Rh or Ir, nor of an exchange between centres, a silylation, an addition to an oxo or a transfer of O.", "In 47 random cases with a rate, most of them small, a separate search from other random starts gave one over ten times higher in 1 (2%), by 300,000 times, and over ten times lower in 2.", "DFT refines only the potential's lowest saddle for a stage, unless that fails. "], "molecules": {"Pt(MeCp)(CH3)3": {"spin": "singlet", "reacting_bonds": ["Pt–C 2.05 Å, order 0.95"], "charges_e": ["Pt +0.49"], "dipole_D": 1.75, "symmetry_number": 1}, "Si2H6": {"spin": "singlet", "reacting_bonds": ["Si–H 1.49 Å, order 0.95"], "charges_e": ["Si +0.20"], "dipole_D": 0.0, "symmetry_number": 6}, "PtH(MeCp)(CH3)2": {"spin": "singlet", "reacting_bonds": ["Pt–H 1.54 Å, order 0.87"], "charges_e": ["Pt +0.41"], "dipole_D": 1.85, "symmetry_number": 1}, "CH3SiH2SiH3": {"spin": "singlet", "reacting_bonds": ["Si–C 1.88 Å, order 1.11"], "charges_e": ["Si +0.23"], "dipole_D": 0.92, "symmetry_number": 1}}, "reaction_enthalpy_at_298_K_kJ_mol": {"ωB97M-V": -54.6, "PW6B95-D3(BJ)": -51.3, "PBE0-D3(BJ)": -55.0, "r²SCAN-D4": -52.5, "range": "3.7 kJ/mol, 7% of their mean size", "signs": "agree"}, "of_which_zero_point_kJ_mol": 3.0, "reaction_entropy_at_298_K_J_mol_K": 21.8, "ωB97M-V_reaction_free_energy_at_1_bar_kJ_mol": {"100 °C": -62.9, "200 °C": -65.3, "300 °C": -67.8, "400 °C": -70.4}, "paths": [{"whole_spin": "singlet", "tries": 184, "path": "The lowest found. A lower one may exist.", "stages": [{"saddle_between": "the reactants' complex and the products' complex, by descents on the potential, whose saddle is like this one", "imaginary_mode_cm-1": "32i", "enthalpy_over_the_free_reactants_at_298_K_kJ_mol": {"ωB97M-V": 138.7, "PW6B95-D3(BJ)": 129.6, "PBE0-D3(BJ)": 114.9, "r²SCAN-D4": 104.7, "range": "34.0 kJ/mol, 28% of their mean size", "signs": "agree"}, "of_which_zero_point_kJ_mol": 5.3, "entropy_at_298_K_J_mol_K": -181.7, "parting": ["Pt–C 2.14 Å, order 0.86", "Si–H 1.64 Å, order 0.50"], "forming": ["Pt–H 1.67 Å, order 0.41", "Si–C 3.09 Å, order 0.05"], "other_bonds_between_the_two": ["Pt–Si 2.50 Å, order 0.47"], "charge_on_the_first_reactants_atoms_e": -0.03, "structure_Å": "Pt 0.00 0.00 0.00; C -1.52 0.59 -1.39; H -1.22 0.39 -2.43; H -2.47 0.07 -1.21; H -1.72 1.67 -1.33; C 1.62 -0.54 1.28; H 1.34 -1.32 2.00; H 1.96 0.34 1.86; H 2.50 -0.90 0.72; C 1.11 1.64 -0.53; H 0.91 2.39 0.24; H 0.77 2.00 -1.51; H 2.18 1.40 -0.55; C -2.05 3.05 1.20; H -1.62 3.55 2.08; H -3.04 3.47 1.00; H -1.40 3.29 0.34; C -2.11 1.57 1.40; C -0.93 0.73 1.72; H -0.19 1.10 2.44; C -1.45 -0.65 1.82; H -0.91 -1.51 2.21; C -2.79 -0.61 1.48; H -3.45 -1.48 1.41; C -3.20 0.75 1.25; H -4.20 1.07 0.94; Si 1.49 -3.57 -0.45; H 2.93 -3.20 -0.49; H 1.32 -4.87 -1.15; H 1.05 -3.73 0.96; Si 0.19 -1.98 -1.53; H -1.25 -2.29 -1.43; H 0.53 -1.93 -2.98; H 0.90 -0.51 -1.32"}]}], "rates": {"°C": [100, 200, 300, 400], "log10_rate_constant_cm3_per_molecule_and_s": {"ωB97M-V": [-35.3, -31.0, -28.2, -26.2], "PW6B95-D3(BJ)": [-34.0, -30.0, -27.3, -25.4], "PBE0-D3(BJ)": [-32.0, -28.4, -26.0, -24.3], "r²SCAN-D4": [-30.6, -27.3, -25.1, -23.5], "range": [4.7, 3.7, 3.1, 2.7]}, "ωB97M-V_log10_chance_per_collision": [-25.8, -21.6, -18.8, -16.8], "ωB97M-V_limited_at_300_°C_by": "a saddle", "ωB97M-V_tunnelling_factor_at_the_highest_saddle": [1.0, 1.0, 1.0, 1.0]}, "doubts": ["Some of these results are doubtful; see the notes after them."], "notes_on_the_results": {"doubts": ["On the potential the singlet saddle's descent towards the products stops in a strained form, about 172 kJ/mol over them. The way between the two wasn't sought, so the barrier may be higher.", "On the potential the singlet saddle's descent towards the reactants stops in a strained form, about 133 kJ/mol over them. The way between the two wasn't sought, so the barrier may be higher."]}, "run_times": ["search over shapes, conformers and spins, with the learned potential OrbMol-v2 (26 atoms): 144 s on 16 vCPUs (AMD EPYC).", "ωB97X-D3(BJ) relaxations and vibrations, and single points in four functionals, in PySCF, 2 runs (23 to 26 atoms): 1,893 to 2,424 s each on 8 vCPUs (Intel Xeon).", "search over shapes, conformers and spins, with the learned potential OrbMol-v2, 3 runs (8 to 23 atoms): 12 to 124 s each on 4 vCPUs (Intel Xeon).", "ωB97X-D3(BJ) relaxations and vibrations, and single points in four functionals, in PySCF, 2 runs (8 to 11 atoms): 60 to 149 s each on 4 vCPUs (AMD EPYC).", "search for a reaction's path, with the learned potential OrbMol-v2, 2 runs (34 atoms): 1,920 to 2,793 s each on 16 vCPUs (AMD EPYC).", "ωB97X-D3(BJ) saddle search and vibrations, and single points in four functionals, in PySCF (34 atoms): 6,696 s on 16 vCPUs (Intel Xeon)."]}